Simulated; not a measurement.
{"material": "Fm-3m PtSn₂(111) on P4/nmm SnO(001)", "family": "metals on semiconductors and insulators", "design": {"substrate": "SnO", "film": "PtSn2", "fit": 1}, "method": "One abrupt interface between two stoichiometric slabs in vacuum, at 0 K, with the film strained to the substrate. Indices are on the axes of each space group's standard setting. Each crystal was relaxed beforehand in r²SCAN+rVV10 in VASP. The learned potential PET-MAD ranked its faces and endings, and with D3 chose the arrangement, and but for magnetic metals and some other magnets set the film's thinning and inner displacements and each slab's far face, which DFT holds as they are. r²SCAN+rVV10 in our DFT code (PAW, 480 eV, dipole correction) relaxed up to 6 Å on each side of the interface, and the same atoms of each slab alone, for up to three pairs of endings. The values are those of the pair with the highest work of separation less the cost of its two cuts, which is the potential's less what the bare slabs gain in DFT. Band edges are those of the unstrained bulk crystals in HSE06, plus any spin–orbit shift from r²SCAN in VASP, lined up by the atoms' potentials in each slab's middle, and followed to the interface along any field there.", "check_against_measurements": {"summary": "The barriers were compared with published measurements on 249 pairs, whatever face was measured and with a pair's two barriers related by its measured gap, and were 0.45 eV off for electrons and 0.53 for holes (root mean square), with the largest misses on wide gaps. Their differences between two substrates under one metal beat predicting none, though for electrons only narrowly without the gaps of over 5 eV, but those between two metals on one substrate didn't: they were 0.44 eV off against 0.38, though 70% of those measured at 0.2 eV or more had the right sign. The works were compared with those of 62 pairs, mostly from liquid drops on ceramics or glass and then raised by 28% (the median by which the solid metals' calculated surface energies exceed their liquids' measured surface tensions), and were 0.76 J/m² too high on average, most of all on nitrides, SiC and diamond, and their differences were worse than predicting none (1.04 against 0.54 J/m²). The dipole is unchecked. Where two metals' barriers were calculated to differ by 0.65 eV or more, the measured difference was typically a third of that, so a ranking of metals is the calculation's, and may not hold in real contacts. The 25 electron barriers that were calculated at 0.6 eV or less, with 1.5 eV or more for holes, were 0.5 eV too low on average. About a fifth of the library was added after this comparison: most of its magnets, ordered alloys and semimetals, every crystal of over 24 atoms, and those with Pr, Nd or a noble gas. Eleven electron barriers with those metals, seven of them Cr's, were then 0.77 eV off, or 0.43 without Cr on BN, which was 2.2 eV too low. Three more were stopped unfinished.", "properties": {"electron barrier": {"bar": "missed, with an error in a change of substrate of 0.63 eV, against a bar of 0.40 and 1.31 for predicting no change", "least_change_taken_as_resolved": "0.65 eV"}, "hole barrier": {"bar": "missed, with an error in a change of substrate of 0.80 eV, against a bar of 0.40 and 1.71 for predicting no change", "least_change_taken_as_resolved": "0.8 eV"}}, "failed": {"a barrier's change between two metals on one substrate": "an error of 0.44 eV, against a bar of 0.40 and 0.38 for predicting no change", "work of separation": "an error in a change of 1.04 J/m², against a bar of 0.45 and 0.54 for predicting no change"}}, "known_limit": "Against measurements of liquid metals on crystals with a gap, this method's works of separation did worse than predicting no change. They are those of ideal, clean faces, and can be many times the measured ones, above all on diamond, SiC and nitrides.", "warnings": ["Nothing tests how far the two crystals would react in time, or whether this interface could be grown. Other faces, endings or oxygen contents can give very different values."], "caution": "Some of these results are doubtful; see the notes after them.", "substrate": {"formula": "SnO", "space_group": "P4/nmm", "lattice_lengths_A": [3.797, 3.797, 4.771], "face": "(001)", "cells_in_the_ending": 1, "outer_planes_before_relaxing": "Sn, O₂ at 1.2 Å, Sn at 2.3 Å", "on_the_relaxed_bare_face": "each element's outermost atom lies at a depth of 0.0 Å for Sn and 1.2 Å for O", "hse06_gap_eV": 0.24, "r2scan_rvv10_gap_without_spin_orbit_coupling_eV": -0.01, "spin_orbit_coupling_included": true, "bare_ionisation_energy_eV": 4.36, "bare_electron_affinity_eV": 4.12}, "film": {"formula": "PtSn2", "space_group": "Fm-3m", "lattice_lengths_A": [6.455, 6.455, 6.455], "face": "(111)", "cells_in_the_ending": 1, "outer_planes_before_relaxing": "Sn, Pt at 0.9 Å, Sn at 1.9 Å", "on_the_relaxed_bare_face": "each element's outermost atom lies at a depth of 0.0 Å for Sn and 1.1 Å for Pt", "note": "The lattice lengths are the unstrained crystal's, and the bare levels the strained film's.", "bare_work_function_eV": 4.31}, "fit": "5 cells of PtSn₂(111) on 6 of SnO(001), with [1-21] along [100], in 86.5 Å² and 180 atoms; the film is strained by −0.2% and −3.9% in the plane and +3.0% along its normal", "values": {"electron_barrier_eV": -0.09, "hole_barrier_eV": 0.33, "work_of_separation_J_per_m2": 0.45, "shortest_distance_across_A": 3.11, "interface_dipole_eV": 0.27}, "standard_errors": {"electron_barrier_eV": 0.2, "hole_barrier_eV": 0.2, "interface_dipole_eV": 0.2}, "definitions": {"electron_barrier_eV": "The substrate's conduction edge less the Fermi level.", "hole_barrier_eV": "The Fermi level less the substrate's valence edge.", "work_of_separation_J_per_m2": "The energy to part the interface into two relaxed slabs, with the film still strained.", "shortest_distance_across_A": "The shortest distance between an atom of the substrate and one of the film.", "interface_dipole_eV": "How far joining raises the film's levels against the substrate's, from where a common vacuum level puts them.", "standard_errors": "Rough allowances for tied endings, a field in a slab, charge in r²SCAN's bands or a semimetal's gap on the k-mesh. They aren't statistical, and leave out the method's own error."}, "search": ["the learned potential PET-MAD, with D3's dispersion, relaxed 32 placings, and has a work of separation of 0.43 J/m² for this one", "SnO ends, before relaxing and in one cell of its face, in Sn, O₂ at 1.2 Å, Sn at 2.3 Å", "PtSn₂ ends, before relaxing and in one cell of its face, in Sn, Pt at 0.9 Å, Sn at 1.9 Å"], "other_endings": [], "bonding": "shortest distance across 3.11 Å (Sn–Sn, the film's atom first); contacts within 1.17 times their covalent radii and 0.7 Å of both atoms' shortest: Sn–Sn 4.6 per nm² at 3.11–3.22 Å", "structure": {"cell_A": [[-7.594, 0.0, 0.0], [-3.797, -11.392, 0.0], [0.0, 0.0, 51.2]], "symbols": "Sn O O Sn Sn O O Sn Sn O O Sn Sn O O Sn Sn O O Sn Sn O O Sn Sn O O Sn Sn O O Sn Sn O O Sn Sn O O Sn Sn O O Sn Sn O O Sn Sn O O Sn Sn O O Sn Sn O O Sn Sn O O Sn Sn O O Sn Sn O O Sn Sn O O Sn Sn O O Sn Sn O O Sn Sn O O Sn Sn O O Sn Sn O O Sn Sn O O Sn Sn O O Sn Sn O O Sn Sn O O Sn Sn O O Sn Sn O O Sn Sn Pt Sn Sn Pt Sn Sn Pt Sn Sn Pt Sn Sn Pt Sn Sn Pt Sn Sn Pt Sn Sn Pt Sn Sn Pt Sn Sn Pt Sn Sn Pt Sn Sn Pt Sn Sn Pt Sn Sn Pt Sn Sn Pt Sn Sn Pt Sn Sn Pt Sn Sn Pt Sn Sn Pt Sn Sn Pt Sn", "substrate_atoms": 120, "positions_from_the_learned_potential_A": [[-7.6, -5.69, 6.64], [-7.6, -7.59, 7.8], [-5.7, -5.69, 7.8], [-5.7, -7.59, 8.96], [-7.59, -5.7, 11.55], [-7.59, -7.59, 12.7], [-5.7, -5.7, 12.7], [-5.7, -7.59, 13.85], [-7.59, -5.7, 16.32], [-7.59, -7.59, 17.47], [-5.7, -5.7, 17.47], [-5.7, -7.59, 18.62], [-7.59, -5.7, 21.09], [-7.59, -7.59, 22.24], [-5.7, -5.7, 22.24], [-5.7, -7.59, 23.39], [-7.61, -5.71, 25.99], [-7.58, -7.6, 27.2], [-5.68, -5.72, 27.12], [-5.66, -7.59, 28.23], [-7.6, -1.9, 6.64], [-7.6, -3.79, 7.8], [-5.7, -1.9, 7.8], [-5.7, -3.79, 8.96], [-7.59, -1.9, 11.55], [-7.59, -3.8, 12.7], [-5.7, -1.9, 12.7], [-5.7, -3.8, 13.85], [-7.59, -1.9, 16.32], [-7.59, -3.8, 17.47], [-5.7, -1.9, 17.47], [-5.7, -3.8, 18.62], [-7.59, -1.9, 21.09], [-7.59, -3.8, 22.24], [-5.7, -1.9, 22.24], [-5.7, -3.8, 23.39], [-7.57, -1.9, 25.96], [-7.59, -3.8, 27.12], [-5.7, -1.91, 27.16], [-5.7, -3.82, 28.27], [-3.8, -5.69, 6.64], [-3.8, -7.59, 7.8], [-1.9, -5.69, 7.8], [-9.5, -7.59, 8.96], [-3.8, -5.7, 11.55], [-3.8, -7.59, 12.7], [-1.9, -5.7, 12.7], [-9.49, -7.59, 13.85], [-3.8, -5.7, 16.32], [-3.8, -7.59, 17.47], [-1.9, -5.7, 17.47], [-9.49, -7.59, 18.62], [-3.8, -5.7, 21.09], [-3.8, -7.59, 22.24], [-1.9, -5.7, 22.24], [-9.49, -7.59, 23.39], [-3.77, -5.71, 25.97], [-3.78, -7.6, 27.14], [-9.49, -5.69, 27.16], [-9.49, -7.58, 28.36], [-3.8, -1.9, 6.64], [-3.8, -3.79, 7.8], [-1.9, -1.9, 7.8], [-1.9, -3.79, 8.96], [-3.8, -1.9, 11.55], [-3.8, -3.8, 12.7], [-1.9, -1.9, 12.7], [-1.9, -3.8, 13.85], [-3.8, -1.9, 16.32], [-3.8, -3.8, 17.47], [-1.9, -1.9, 17.47], [-1.9, -3.8, 18.62], [-3.8, -1.9, 21.09], [-3.8, -3.8, 22.24], [-1.9, -1.9, 22.24], [-1.9, -3.8, 23.39], [-3.82, -1.9, 25.98], [-3.8, -3.8, 27.12], [-1.89, -1.89, 27.12], [-1.9, -3.78, 28.27], [-7.6, -9.49, 6.64], [-7.6, -11.39, 7.8], [-5.7, -9.49, 7.8], [-5.7, -11.39, 8.96], [-7.59, -9.49, 11.55], [-3.8, 0.0, 12.7], [-5.7, -9.49, 12.7], [-1.9, 0.0, 13.85], [-7.59, -9.49, 16.32], [-3.8, 0.0, 17.47], [-5.7, -9.49, 17.47], [-1.9, 0.0, 18.62], [-7.59, -9.49, 21.09], [-3.8, 0.0, 22.24], [-5.7, -9.49, 22.24], [-1.9, 0.0, 23.39], [-7.62, -9.5, 26.03], [-3.78, -0.0, 27.2], [-5.68, -9.5, 27.17], [-1.87, -0.02, 28.23], [-3.8, -9.49, 6.64], [-3.8, -11.39, 7.8], [-9.5, -9.49, 7.8], [-9.5, -11.39, 8.96], [-3.8, -9.49, 11.55], [0.0, 0.0, 12.7], [-9.49, -9.49, 12.7], [-5.7, 0.0, 13.85], [-3.8, -9.49, 16.32], [0.0, 0.0, 17.47], [-9.49, -9.49, 17.47], [-5.7, 0.0, 18.62], [-3.8, -9.49, 21.09], [0.0, 0.0, 22.24], [-9.49, -9.49, 22.24], [-5.7, 0.0, 23.39], [-3.75, -9.5, 25.99], [-7.58, -0.01, 27.13], [-9.49, -9.5, 27.2], [-5.69, -0.02, 28.36], [-5.94, -9.49, 44.56], [-3.4, -9.49, 43.42], [-0.83, -0.37, 42.58], [-3.42, -9.48, 40.69], [-0.86, -0.37, 39.71], [-5.91, -9.49, 38.72], [-0.89, -0.37, 36.87], [-5.93, -9.49, 35.9], [-3.38, -9.49, 34.88], [-5.97, -9.49, 33.02], [-3.41, -9.49, 32.09], [-0.86, -0.36, 31.09], [-5.94, -0.37, 44.56], [-3.4, -0.37, 43.42], [-4.62, -2.65, 42.58], [-3.42, -0.37, 40.69], [-4.66, -2.65, 39.71], [-5.91, -0.37, 38.72], [-4.68, -2.65, 36.87], [-5.93, -0.37, 35.9], [-3.38, -0.38, 34.92], [-5.94, -0.35, 33.01], [-3.37, -0.39, 32.19], [-4.62, -2.66, 31.02], [-5.94, -4.93, 44.56], [-3.4, -4.93, 43.42], [-4.62, -7.21, 42.58], [-3.42, -4.93, 40.69], [-4.66, -7.21, 39.71], [-5.91, -4.93, 38.72], [-4.68, -7.21, 36.87], [-5.93, -4.92, 35.9], [-3.38, -4.95, 34.89], [-5.95, -4.89, 33.01], [-3.39, -4.95, 32.12], [-4.65, -7.22, 31.09], [-2.15, -2.65, 44.56], [-7.19, -2.65, 43.42], [-8.42, -4.93, 42.58], [-7.21, -2.65, 40.69], [-8.46, -4.93, 39.71], [-2.11, -2.65, 38.72], [-8.48, -4.93, 36.87], [-2.13, -2.66, 35.9], [-7.17, -2.63, 34.89], [-2.15, -2.7, 33.01], [-7.19, -2.63, 32.12], [-8.42, -4.93, 31.02], [-9.74, -7.21, 44.56], [-7.19, -7.21, 43.42], [-8.42, -9.49, 42.58], [-7.21, -7.21, 40.69], [-8.46, -9.49, 39.71], [-9.7, -7.21, 38.72], [-8.48, -9.49, 36.87], [-9.72, -7.21, 35.9], [-7.17, -7.2, 34.92], [-9.73, -7.23, 33.01], [-7.17, -7.2, 32.19], [-8.43, -9.49, 30.98]], "relaxed_positions_A": [[-7.6, -5.69, 6.64], [-7.6, -7.59, 7.8], [-5.7, -5.69, 7.8], [-5.7, -7.59, 8.96], [-7.59, -5.7, 11.55], [-7.59, -7.59, 12.7], [-5.7, -5.7, 12.7], [-5.7, -7.59, 13.85], [-7.59, -5.7, 16.32], [-7.59, -7.59, 17.47], [-5.7, -5.7, 17.47], [-5.7, -7.59, 18.62], [-7.59, -5.7, 21.09], [-7.59, -7.59, 22.24], [-5.7, -5.7, 22.24], [-5.7, -7.59, 23.39], [-7.68, -5.69, 25.95], [-7.66, -7.6, 27.12], [-5.74, -5.73, 27.05], [-5.73, -7.61, 28.17], [-7.6, -1.9, 6.64], [-7.6, -3.79, 7.8], [-5.7, -1.9, 7.8], [-5.7, -3.79, 8.96], [-7.59, -1.9, 11.55], [-7.59, -3.8, 12.7], [-5.7, -1.9, 12.7], [-5.7, -3.8, 13.85], [-7.59, -1.9, 16.32], [-7.59, -3.8, 17.47], [-5.7, -1.9, 17.47], [-5.7, -3.8, 18.62], [-7.59, -1.9, 21.09], [-7.59, -3.8, 22.24], [-5.7, -1.9, 22.24], [-5.7, -3.8, 23.39], [-7.61, -1.9, 25.94], [-7.66, -3.79, 27.09], [-5.75, -1.92, 27.14], [-5.77, -3.84, 28.26], [-3.8, -5.69, 6.64], [-3.8, -7.59, 7.8], [-1.9, -5.69, 7.8], [-9.5, -7.59, 8.96], [-3.8, -5.7, 11.55], [-3.8, -7.59, 12.7], [-1.9, -5.7, 12.7], [-9.49, -7.59, 13.85], [-3.8, -5.7, 16.32], [-3.8, -7.59, 17.47], [-1.9, -5.7, 17.47], [-9.49, -7.59, 18.62], [-3.8, -5.7, 21.09], [-3.8, -7.59, 22.24], [-1.9, -5.7, 22.24], [-9.49, -7.59, 23.39], [-3.81, -5.7, 25.94], [-3.83, -7.6, 27.08], [-9.55, -5.68, 27.15], [-9.54, -7.58, 28.33], [-3.8, -1.9, 6.64], [-3.8, -3.79, 7.8], [-1.9, -1.9, 7.8], [-1.9, -3.79, 8.96], [-3.8, -1.9, 11.55], [-3.8, -3.8, 12.7], [-1.9, -1.9, 12.7], [-1.9, -3.8, 13.85], [-3.8, -1.9, 16.32], [-3.8, -3.8, 17.47], [-1.9, -1.9, 17.47], [-1.9, -3.8, 18.62], [-3.8, -1.9, 21.09], [-3.8, -3.8, 22.24], [-1.9, -1.9, 22.24], [-1.9, -3.8, 23.39], [-3.87, -1.91, 25.96], [-3.85, -3.81, 27.09], [-1.94, -1.87, 27.06], [-1.97, -3.75, 28.26], [-7.6, -9.49, 6.64], [-7.6, -11.39, 7.8], [-5.7, -9.49, 7.8], [-5.7, -11.39, 8.96], [-7.59, -9.49, 11.55], [-3.8, 0.0, 12.7], [-5.7, -9.49, 12.7], [-1.9, 0.0, 13.85], [-7.59, -9.49, 16.32], [-3.8, 0.0, 17.47], [-5.7, -9.49, 17.47], [-1.9, 0.0, 18.62], [-7.59, -9.49, 21.09], [-3.8, 0.0, 22.24], [-5.7, -9.49, 22.24], [-1.9, 0.0, 23.39], [-7.69, -9.5, 25.96], [-3.86, -0.0, 27.13], [-5.73, -9.5, 27.04], [-1.93, 0.02, 28.17], [-3.8, -9.49, 6.64], [-3.8, -11.39, 7.8], [-9.5, -9.49, 7.8], [-9.5, -11.39, 8.96], [-3.8, -9.49, 11.55], [0.0, 0.0, 12.7], [-9.49, -9.49, 12.7], [-5.7, 0.0, 13.85], [-3.8, -9.49, 16.32], [0.0, 0.0, 17.47], [-9.49, -9.49, 17.47], [-5.7, 0.0, 18.62], [-3.8, -9.49, 21.09], [0.0, 0.0, 22.24], [-9.49, -9.49, 22.24], [-5.7, 0.0, 23.39], [-3.78, -9.49, 25.93], [-7.63, 0.01, 27.08], [-9.55, -9.49, 27.16], [-5.74, -0.02, 28.33], [-5.89, -9.48, 44.51], [-3.35, -9.48, 43.36], [-0.78, -0.36, 42.52], [-3.37, -9.47, 40.63], [-0.81, -0.36, 39.66], [-5.85, -9.48, 38.66], [-0.84, -0.36, 36.82], [-5.87, -9.48, 35.83], [-3.31, -9.49, 34.82], [-5.87, -9.49, 32.97], [-3.29, -9.49, 32.06], [-0.72, -0.38, 31.01], [-5.89, -0.36, 44.51], [-3.35, -0.36, 43.36], [-4.57, -2.64, 42.52], [-3.37, -0.36, 40.63], [-4.61, -2.64, 39.66], [-5.85, -0.36, 38.66], [-4.63, -2.64, 36.82], [-5.88, -0.36, 35.83], [-3.31, -0.38, 34.88], [-5.83, -0.35, 32.97], [-3.25, -0.39, 32.17], [-4.47, -2.65, 30.95], [-5.89, -4.92, 44.51], [-3.35, -4.92, 43.36], [-4.57, -7.2, 42.52], [-3.37, -4.92, 40.63], [-4.61, -7.2, 39.66], [-5.85, -4.92, 38.66], [-4.63, -7.2, 36.82], [-5.88, -4.91, 35.82], [-3.31, -4.95, 34.83], [-5.85, -4.89, 32.96], [-3.28, -4.96, 32.1], [-4.51, -7.22, 31.02], [-2.1, -2.64, 44.51], [-7.14, -2.64, 43.36], [-8.37, -4.92, 42.52], [-7.16, -2.64, 40.63], [-8.41, -4.92, 39.66], [-2.06, -2.64, 38.66], [-8.43, -4.92, 36.82], [-2.07, -2.66, 35.83], [-7.11, -2.64, 34.83], [-2.06, -2.7, 32.97], [-7.07, -2.62, 32.09], [-8.27, -4.95, 30.96], [-9.69, -7.2, 44.51], [-7.14, -7.2, 43.36], [-8.37, -9.48, 42.52], [-7.16, -7.19, 40.63], [-8.41, -9.47, 39.66], [-9.65, -7.2, 38.66], [-8.43, -9.47, 36.82], [-9.67, -7.21, 35.83], [-7.1, -7.2, 34.88], [-9.63, -7.23, 32.97], [-7.05, -7.19, 32.17], [-8.27, -9.49, 30.92]], "largest_force_eV_per_A": 0.058}, "notes_on_the_results": {"warnings": ["r²SCAN all but closes SnO's gap, so its edges are less sure.", "The Fermi level has reached r²SCAN's own conduction band, whose carriers hold it back, so the barriers are less sure. The edges are read just behind the relaxed atoms.", "A negative barrier's size isn't reliable, since the edges were corrected after the charge had settled, and the k-mesh misses the band's extremum. It means that there is little or no barrier, and that the other is about the gap."]}, "run_times": ["structure search with the learned potential PET-MAD and D3 (180 atoms): 342 s on 16 vCPUs (AMD EPYC).", "r²SCAN+rVV10 potentials and edges of a bulk crystal in our DFT code (4 atoms): 7 s on 16 vCPUs (Intel Xeon).", "HSE06 band edges of a bulk crystal in our DFT code (4 atoms): 8 s on 16 vCPUs (AMD EPYC).", "r²SCAN+rVV10 relaxation of a slab in our DFT code, 3 runs (60 to 180 atoms): 49 to 441 s each on 16 vCPUs (AMD EPYC).", "r²SCAN+rVV10 single point of a slab in our DFT code, 2 runs (120 to 180 atoms): 163 to 405 s each on 60 vCPUs (Intel Xeon).", "r²SCAN+rVV10 single point of a slab in our DFT code (60 atoms): 142 s on 16 vCPUs (AMD EPYC)."]}